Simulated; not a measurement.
{"subject": "a clean grain boundary", "material": "HfN (rock salt)", "boundary": "Σ17 (410)[001] symmetric tilt boundary", "method": "Plane-wave PAW DFT in our DFT code, at 0 K, without vibrations or spin–orbit coupling. The cell is a periodic bicrystal of 84 atoms, with two equivalent boundaries about 12 Å apart. r²SCAN relaxed its atoms (to 0.01 eV/Å, from a shaken start in place of the program's test for saddles) and its third vector, with the other two held at r²SCAN's bulk lattice. The boundary's energy is the bicrystal's excess over the perfect crystal, on the same k-points in the plane. The work of separation is the energy to part one boundary into two faces in the same repeat, so it has no plastic work and no larger reconstruction. The faces are as the cut leaves them, and may keep part of the boundary. r²SCAN relaxed the faces on a coarser mesh, and their energy is on the bicrystal's. The values in PBEsol and RPBE are single points on r²SCAN's structures, scaled evenly to each method's own bulk volume. The bicrystal's mesh has 80 k-points, a Gaussian smearing of 0.15 eV is extrapolated to none, and the smooth cutoff's middle is 510 eV in r²SCAN, 480 eV in PBEsol and 480 eV in RPBE. The search for lower electronic states was on for these energies.", "search": "Potentials only proposed the structures. 568 trials, many with annealing, varied the grains' slide and the boundary's number of atoms, in repeats of up to 2 coincidence cells, at the crystal's own composition. Most ran on the learned potential NEP89, and the learned potential PET-MAD ranked the best. The first two searches, which were independent, ended on the same energy. r²SCAN relaxed 5 candidates, and this is the lowest that ended soundly, or the simplest within 0.003 J/m² plus 0.7% of it. The cut is the weakest that the potential found among 69 flat and wavy ones.", "lab_check": "Our energies of conducting compounds' boundaries have no lab check, as we found no usable measurement.", "our_tests": "These are of samples from all our crystals. Of 62 boundaries searched again, about three times as long and from other seeds, 4 fell by 3 to 5% in energy and no other by over 1%. In 30, grains 1.7 times as thick changed the energy by 1.3% on average (at most 6.5%), and the excess volume by 0.03 Å (10% of its mean). Relaxing 13 again, with no symmetry and the program's own tolerances and test for saddles, left 12 within 0.5%, while one grain of the other transformed. On six, VASP's r²SCAN was within 3% of our DFT code's in the work of separation, and in the energy within 4%, or 0.003 J/m² for a twin of 0.02.", "doubts": ["Its work of separation is an upper bound, as a larger repeat or a further search may find a weaker cut."], "geometry": {"relation": "The upper grain is the lower one turned by 180° about the boundary's normal.", "disorientation_deg": 28.1, "lower_grain's_directions": {"x": "[001]", "y": "[1-40]"}, "r²SCAN_lattice_constants_A": [4.525, 4.525, 4.525], "in_series": ["symmetric tilt about [001], at 28.1° (the tilt angle, which is 0° on (100))"]}, "boundary_energy_J_m2": {"r²SCAN": 2.002, "PBEsol": 2.307, "RPBE": 1.761}, "work_of_separation_J_m2": {"r²SCAN": 1.97, "PBEsol": 1.92, "RPBE": 1.37}, "agreement": "The methods agree on the sign of the boundary's energy, and span 27% of r²SCAN's value. The methods agree on the sign of the work of separation, and span 30% of r²SCAN's value.", "r²SCAN_plain_faces": {"about": "r²SCAN relaxed the perfect crystal's slab, 14 Å thick or more and in its smallest repeat, at the flat cut on this plane that the potential found weakest. Where the grains' planes differ, it's the mean of their two slabs. The work to those faces is the work of that cleaving less the boundary's energy.", "work_of_cleaving_the_perfect_crystal_J_m2": 3.99, "work_of_separation_to_those_faces_J_m2": 1.99}, "r²SCAN_form": {"about": "A bond joins unlike atoms within 2.83 Å, so any between like atoms go uncounted. An atom is disturbed if its nearest shells, of twelve or more atoms, lie, as a root mean square, over a tenth of the shortest bond from their places in either grain. A hole's radius is the distance from its middle to the nearest nucleus. Counts are for one boundary.", "excess_volume_A3_per_A2": 0.84, "repeat_in_coincidence_cells": 1, "repeat's_area_A2": 42.2, "the_boundary's_plane_is": "no mirror or glide plane", "disturbed_atoms_per_nm2": 47.4, "net_bonds_missing_per_nm2": 14.2, "bonds_cut_in_separation_per_nm2": 9.5, "shortest_distances_A": {"bicrystal": {"Hf–Hf": 2.95, "Hf–N": 2.13, "N–N": 2.87}, "bulk": {"Hf–Hf": 3.2, "Hf–N": 2.26, "N–N": 3.2}}, "roomiest_hole's_radius_A": {"bicrystal": 2.33, "bulk": 1.96}}, "r²SCAN_sites": {"about": "The 12 most disturbed of the boundary's unlike sites, and then the bulk's.", "columns": ["element", "height_over_the_boundary_A", "in_each_repeat", "bonds", "shortest_bond_A", "mean_bond_A", "voronoi_volume_A3", "bader_charge_e"], "rows": [["N", 0.64, 1, 5, 2.14, 2.25, 13.2, -1.89], ["Hf", 0.59, 1, 5, 2.18, 2.32, 14.0, 1.57], ["N", -0.69, 1, 5, 2.23, 2.29, 14.5, -1.91], ["Hf", -0.62, 1, 5, 2.26, 2.34, 15.2, 1.67], ["Hf", 0.91, 1, 5, 2.27, 2.31, 15.4, 1.93], ["N", 1.12, 1, 5, 2.17, 2.33, 15.1, -1.89], ["N", -2.54, 1, 5, 2.13, 2.21, 13.9, -1.91], ["N", -2.09, 1, 5, 2.17, 2.23, 12.8, -1.91], ["N", 2.38, 1, 5, 2.16, 2.23, 13.2, -1.89], ["Hf", 2.34, 1, 5, 2.19, 2.25, 13.2, 1.66], ["Hf", -2.45, 1, 5, 2.2, 2.26, 14.3, 1.65], ["Hf", -2.1, 1, 5, 2.13, 2.23, 13.2, 1.88], ["Hf", "bulk", null, 6, 2.26, 2.26, 11.6, 2.02], ["N", "bulk", null, 6, 2.26, 2.26, 11.6, -2.02]]}, "r²SCAN_other_forms": [{"repeat_in_coincidence_cells": 2, "boundary_energy_J_m2": 2.134, "excess_volume_A3_per_A2": 0.99}, {"repeat_in_coincidence_cells": 1, "boundary_energy_J_m2": 2.138, "excess_volume_A3_per_A2": 1.22}], "r²SCAN_structure": {"about": "The relaxed bicrystal, in Cartesian Å. One boundary lies at z = 12.36, and the other at about 0.", "cell": [[4.525, 0.0, 0.0], [2.263, 9.329, 0.0], [0.0, 0.0, 24.718]], "atoms": ["Hf 2.26 1.76 0.59", "N 4.53 1.57 0.64", "Hf 2.26 8.53 0.91", "N 4.53 8.54 1.12", "Hf 4.53 6.21 1.27", "N 2.26 6.32 1.49", "Hf 2.26 4.24 2.34", "N 4.53 4.28 2.38", "Hf 4.53 2.08 2.72", "N 2.26 2.03 2.82", "N 2.26 9.16 3.17", "Hf 4.53 9.15 3.20", "Hf 2.26 6.97 3.79", "N 4.53 6.97 3.82", "N 2.26 4.81 4.46", "Hf 4.53 4.83 4.46", "N 4.53 2.62 4.98", "Hf 2.26 2.60 4.99", "N 2.26 0.38 5.42", "Hf 4.53 0.39 5.48", "N 2.26 7.51 5.97", "Hf 4.53 7.56 6.07", "Hf 2.26 5.35 6.63", "N 4.53 5.37 6.66", "Hf 4.53 3.17 7.21", "N 2.26 3.19 7.23", "Hf 2.26 0.98 7.63", "N 4.53 0.98 7.70", "Hf 2.26 8.13 8.16", "N 4.53 8.08 8.22", "N 2.26 5.91 8.89", "Hf 4.53 5.90 8.91", "N 4.53 3.73 9.47", "Hf 2.26 3.66 9.53", "N 2.26 1.53 9.81", "Hf 4.53 1.51 9.91", "Hf 4.53 8.77 10.26", "N 2.26 8.66 10.27", "N 4.53 6.54 11.02", "Hf 2.26 6.60 11.13", "N 2.26 4.25 11.67", "Hf 4.53 4.21 11.74", "Hf 4.53 7.57 12.95", "N 2.26 7.76 12.99", "Hf 4.53 0.80 13.27", "N 2.26 0.79 13.48", "Hf 2.26 3.12 13.63", "N 4.53 3.01 13.85", "Hf 4.53 5.09 14.70", "N 2.26 5.05 14.73", "Hf 2.26 7.25 15.08", "N 4.53 7.30 15.18", "N 4.53 0.17 15.53", "Hf 2.26 0.18 15.56", "Hf 4.53 2.36 16.15", "N 2.26 2.36 16.18", "N 4.53 4.52 16.82", "Hf 2.26 4.50 16.82", "N 2.26 6.71 17.33", "Hf 4.53 6.73 17.35", "N 4.53 8.95 17.78", "Hf 2.26 8.94 17.84", "N 4.53 1.81 18.33", "Hf 2.26 1.77 18.43", "Hf 4.53 3.98 18.99", "N 2.26 3.96 19.02", "Hf 2.26 6.16 19.57", "N 4.53 6.14 19.59", "Hf 4.53 8.35 19.98", "N 2.26 8.35 20.06", "Hf 4.53 1.20 20.52", "N 2.26 1.25 20.58", "N 4.53 3.42 21.25", "Hf 2.26 3.43 21.27", "N 2.26 5.60 21.83", "Hf 4.53 5.67 21.89", "N 4.53 7.80 22.17", "Hf 2.26 7.82 22.27", "Hf 2.26 0.56 22.62", "N 4.53 0.67 22.63", "N 2.26 2.79 23.38", "Hf 4.53 2.72 23.49", "N 4.53 5.08 24.03", "Hf 2.26 5.12 24.10"]}, "notes_on_the_results": {"doubts": ["In r²SCAN, PBEsol and RPBE the cleaved cell is spin-polarised."]}, "run_times": ["search for the boundary's low forms, on the learned potential NEP89 (in LAMMPS) and the learned potential PET-MAD, 2 runs: 359 to 394 s each on 16 vCPUs (AMD EPYC, Intel Xeon).", "r²SCAN relaxation of the bulk, in our DFT code (2 atoms): 20 s on 16 vCPUs (AMD EPYC).", "r²SCAN relaxation of one form of the boundary, with single points of it and of the perfect crystal, in our DFT code, 3 runs (84 to 88 atoms): 551 to 1,315 s each on 16 vCPUs (Intel Xeon).", "r²SCAN relaxation of one form of the boundary, with single points of it and of the perfect crystal, in our DFT code (172 atoms): 1,004 s on 32 vCPUs (AMD EPYC).", "r²SCAN relaxation of one form of the boundary, with single points of it and of the perfect crystal, in our DFT code (180 atoms): 71 s on one H100.", "r²SCAN single points of the bicrystal and the perfect crystal, in our DFT code, 3 runs (84 to 180 atoms): 64 to 186 s each on one H100.", "search for the weakest cut, on the learned potential PET-MAD (84 atoms): 82 s on 16 vCPUs (AMD EPYC).", "r²SCAN relaxation and single point of the cleaved cell, in our DFT code, 2 runs (52 to 84 atoms): 94 to 212 s each on one H100.", "PBEsol relaxation of the bulk, in our DFT code (2 atoms): 17 s on 16 vCPUs (AMD EPYC).", "PBEsol single points of the bicrystal and the perfect crystal, in our DFT code (84 atoms): 27 s on one H100.", "PBEsol single point of the cleaved cell, in our DFT code (84 atoms): 48 s on one H100.", "RPBE relaxation of the bulk, in our DFT code (2 atoms): 18 s on 16 vCPUs (AMD EPYC).", "RPBE single points of the bicrystal and the perfect crystal, in our DFT code (84 atoms): 31 s on one H100.", "RPBE single point of the cleaved cell, in our DFT code (84 atoms): 57 s on one H100.", "search for the perfect crystal's weakest flat cut, on the learned potential PET-MAD (52 atoms): 32 s on 8 vCPUs (Intel Xeon)."]}